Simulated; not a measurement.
{"formula": "Cs3MoS3", "space_group": "C2/m", "property": "orbital make-up of the electronic states", "method": {"name": "r²SCAN+rVV10, with Löwdin's projections of the states", "program": "our DFT code", "known_error": "In our tests on 61 crystals, our DFT code and VASP agreed within 0.05 eV on a centre and 1 point on a share nine times in ten, but another choice of orbitals often changes a share by 10 to 60% of itself, and typically moves a centre by 0.1 eV, or by 0.3 for an early metal's d and 0.7 for a metal's p."}, "notes": ["Our DFT code projects the states on free atoms' orbitals, made orthogonal by Löwdin's method, and our own script averages over energy, so counts and shares are approximate.", "A shell's centre is the mean energy of the middle 80% of its filled states, over all its element's atoms, and its marks are the means around their 10% and 90% points. Its count includes its share of the bonds, so a formally empty shell has one too.", "Energies are from the valence-band top, and states are counted down to −17 eV. A shell may have gaps between its marks, so its centre is a mean and needn't be a level. Weight in a distant band can pull a mark far out, and the centre too.", "The shares of the highest filled and the lowest empty state are means over any states that are degenerate with them. Those within 0.3 eV can differ, since a flatter band nearby can outweigh that state.", "The rest of the states lies in shells that aren't named, such as most elements' outer s, or in no orbital, as between the atoms. Most metals' empty p shells aren't projected on, so their neighbours' counts and shares take in part of that weight.", "The empty d shell of Cs isn't projected on, so the other atoms' shares take in part of that weight.", "These states are calculated without spin–orbit coupling, which would split Cs 5p.", "The remaining notes are on the crystal's structure and ground state.", "The gap in r²SCAN+rVV10 is typically 20 to 30% too narrow, by our tests."], "values": {"filled_shells": {"Cs 5p": {"electrons_per_atom": 6.0, "centre_eV": -9.11, "lower_mark_eV": -9.5, "upper_mark_eV": -8.7}, "Mo 4d": {"electrons_per_atom": 5.0, "centre_eV": -2.6, "lower_mark_eV": null, "upper_mark_eV": -0.2}, "S 3p": {"electrons_per_atom": 5.0, "centre_eV": -2.58, "lower_mark_eV": -3.6, "upper_mark_eV": -1.2}}, "shares_within_0.3_eV_of_the_valence_band_top_percent": {"S 3p": 50, "Mo 4d": 43, "the rest": 7}, "shares_within_0.3_eV_of_the_conduction_band_bottom_percent": {"Mo 4d": 53, "S 3p": 26, "the rest": 21}, "shares_of_the_highest_filled_state_percent": {"S 3p": 55, "Mo 4d": 39, "the rest": 6}, "shares_of_the_lowest_empty_state_percent": {"Mo 4d": 51, "S 3p": 22, "the rest": 27}}, "structure": {"cell": {"a": 9.429, "b": 13.556, "c": 8.555, "beta": 117.02}, "sites": [["Cs", "4e", 0.25, 0.25, 0], ["Cs", "4h", 0, 0.1677, 0.5], ["Cs", "4i", 0.2684, 0, 0.3163], ["Mo", "4i", 0.3976, 0, 0.8605], ["S", "4i", 0.1576, 0, 0.8725], ["S", "8j", 0.0854, 0.3603, 0.2843]], "relaxed_in": "r²SCAN+rVV10", "starting_structure": "a guess, made by putting other elements into another crystal's structure, and relaxing or resizing it with learned potentials"}, "ground_state": {"method": "r²SCAN+rVV10", "program": "our DFT code", "energy_above_hull_meV_per_atom": 0, "magnetic_order": "none"}, "notes_on_the_results": {"notes": ["Part of Mo 4d lies far down, among the s bands, which pull its lower mark down to −5.5 eV, so that isn't given as a value.", "The highest energy at which Cs 5p holds most of the states is −8.57 eV, and the next band begins 4.60 eV above that."]}, "run_times": {"this_property": ["Our DFT code, r²SCAN+rVV10 single point with density of states (14 atoms, 4×4×4 k-mesh, 8×8×8 k-mesh for the density of states): 45 s on 16 vCPUs (AMD EPYC)."]}}